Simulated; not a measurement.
{"material": "amorphous Si₅₁Sr₂₃Sc₂₀Ti₆ oxynitride with 14% N", "family": "silicate, aluminate and oxynitride glasses", "design": {"Al": 0, "Mg": 0, "Sr": 23, "La": 0, "Y": 0, "Sc": 20, "Ta": 0, "Ti": 6, "nitrogen": 14}, "nominal_atomic_percent": {"Si": 19.92, "Sr": 8.98, "Sc": 7.81, "Ti": 2.34, "O": 52.42, "N": 8.53}, "method": "One small cell of this glass, which a learned potential quenched from the melt. r²SCAN in the DFT code relaxed the atoms without spin, in a cell whose volume the potential had set, and HSE06 was run on the result. A gap lies between a cell's highest filled and lowest empty levels at Γ, so tail and defect states count. The formation energy is from the elements' crystals and O₂ and N₂ molecules, with no correction. The quench is many orders of magnitude faster than any real melt's, and the glass has no hydrogen or pores, so a deposited film may be denser or lighter. This composition may crystallise, unmix or lose nitrogen when it is really melted.", "check_against_measurements": "None of these values has been checked against measurements.", "atoms_in_the_cell": {"N": 7, "O": 43, "Sc": 7, "Si": 16, "Sr": 7, "Ti": 2}, "shows_crystalline_order": false, "formation_energy_ev_per_atom": -2.925, "r2scan_gap_ev": 2.895, "hse06_gap_ev": 4.018, "relaxation": {"converged": true, "steps": 15, "energy_change_ev": -0.204, "largest_force_left_ev_per_angstrom": 0.025}, "structure_from_the_learned_potential": {"cubic_cell_side_angstrom": 10.433, "positions_angstrom": {"N": [[5.626, 4.983, 8.192], [8.524, 5.084, 9.061], [9.433, 5.217, 3.798], [7.676, 3.505, 7.099], [6.644, 3.588, 0.496], [7.114, 1.554, 4.064], [4.169, 6.651, 9.884]], "O": [[2.357, 2.599, 7.158], [5.098, 8.716, 8.237], [8.536, 2.163, 9.605], [7.088, 5.813, 5.296], [1.581, 6.369, 4.116], [9.116, 0.22, 2.612], [0.66, 4.347, 2.304], [0.587, 4.475, 7.854], [3.107, 5.857, 7.253], [10.062, 9.491, 6.694], [1.386, 9.681, 2.943], [0.994, 7.626, 7.913], [8.664, 5.476, 1.23], [3.343, 6.902, 2.113], [5.251, 8.914, 0.483], [3.892, 5.161, 4.208], [10.021, 8.571, 1.281], [1.438, 10.082, 8.724], [0.604, 0.522, 0.83], [9.884, 1.874, 7.306], [3.838, 0.659, 0.313], [8.8, 2.945, 2.328], [6.595, 0.775, 0.331], [8.955, 9.709, 8.985], [8.222, 7.768, 4.131], [9.595, 1.867, 4.612], [7.527, 10.352, 6.695], [5.392, 0.018, 2.504], [1.001, 2.611, 9.536], [5.958, 2.182, 8.682], [3.927, 4.485, 1.386], [4.824, 0.103, 5.002], [2.227, 9.547, 6.32], [3.725, 7.94, 4.465], [5.911, 6.183, 1.525], [5.027, 2.897, 6.376], [7.929, 7.865, 7.359], [1.291, 4.032, 5.023], [6.921, 7.273, 9.815], [2.329, 1.491, 4.701], [4.575, 2.356, 3.565], [3.034, 4.215, 9.17], [9.555, 6.185, 6.131]], "Sc": [[1.162, 6.052, 6.678], [2.799, 9.902, 4.454], [8.077, 1.724, 6.052], [0.812, 2.114, 5.764], [3.495, 3.228, 5.101], [7.533, 5.803, 7.334], [10.282, 0.842, 9.398]], "Si": [[5.409, 7.896, 9.575], [3.998, 5.464, 8.557], [0.699, 5.001, 3.86], [4.323, 5.986, 1.092], [6.005, 3.435, 7.559], [3.233, 6.583, 3.76], [8.572, 9.351, 7.438], [1.782, 3.474, 8.41], [9.383, 4.479, 2.261], [5.511, 1.037, 3.838], [5.222, 0.093, 0.873], [8.621, 1.623, 3.313], [8.577, 6.347, 4.794], [0.069, 9.948, 2.007], [6.934, 2.216, 10.048], [1.089, 9.178, 7.404]], "Sr": [[9.558, 7.348, 9.635], [2.495, 2.652, 1.159], [6.036, 4.223, 3.063], [4.052, 0.585, 7.716], [2.426, 8.963, 0.452], [7.584, 8.31, 1.932], [5.961, 8.39, 5.751]], "Ti": [[7.129, 5.248, 10.425], [9.171, 3.5, 8.335]]}}, "structure_relaxed_by_dft": {"cubic_cell_side_angstrom": 10.433, "positions_angstrom": {"N": [[5.557, 4.941, 8.212], [8.519, 5.091, 9.094], [9.42, 5.227, 3.865], [7.64, 3.495, 7.1], [6.616, 3.571, 0.486], [7.103, 1.534, 4.044], [4.137, 6.644, 9.896]], "O": [[2.326, 2.62, 7.17], [5.039, 8.708, 8.219], [8.497, 2.169, 9.543], [7.187, 5.867, 5.511], [1.611, 6.363, 4.1], [9.153, 0.249, 2.589], [0.637, 4.346, 2.337], [0.586, 4.522, 7.816], [3.121, 5.904, 7.27], [10.098, 9.507, 6.667], [1.417, 9.732, 2.915], [1.012, 7.695, 8.07], [8.632, 5.479, 1.315], [3.358, 6.879, 2.104], [5.326, 8.885, 0.457], [3.934, 5.141, 4.194], [10.048, 8.581, 1.277], [1.467, 10.208, 8.636], [0.634, 0.529, 0.784], [9.867, 1.898, 7.285], [3.834, 0.6, 0.323], [8.763, 2.959, 2.335], [6.584, 0.774, 0.314], [9.028, 9.724, 8.972], [8.151, 7.76, 4.15], [9.594, 1.886, 4.597], [7.557, 10.352, 6.714], [5.393, 10.43, 2.487], [0.951, 2.661, 9.525], [5.908, 2.177, 8.672], [3.927, 4.446, 1.367], [4.828, 0.065, 4.988], [2.26, 9.389, 6.31], [3.767, 7.915, 4.431], [5.912, 6.155, 1.507], [5.009, 2.858, 6.358], [8.0, 7.876, 7.372], [1.348, 4.002, 4.989], [6.845, 7.143, 9.637], [2.357, 1.411, 4.827], [4.541, 2.314, 3.558], [2.993, 4.22, 9.185], [9.781, 6.397, 6.048]], "Sc": [[1.197, 6.157, 6.736], [2.791, 9.847, 4.463], [8.113, 1.706, 6.068], [0.799, 2.131, 5.768], [3.482, 3.223, 5.096], [7.375, 5.903, 7.534], [10.276, 0.891, 9.365]], "Si": [[5.386, 7.874, 9.539], [3.959, 5.455, 8.578], [0.694, 5.015, 3.897], [4.313, 5.954, 1.093], [5.963, 3.426, 7.545], [3.254, 6.554, 3.749], [8.622, 9.363, 7.432], [1.746, 3.507, 8.402], [9.375, 4.478, 2.335], [5.5, 1.009, 3.828], [5.236, 0.054, 0.857], [8.618, 1.623, 3.312], [8.619, 6.403, 4.892], [0.1, 9.969, 1.97], [6.911, 2.203, 10.013], [1.098, 9.193, 7.411]], "Sr": [[9.535, 7.357, 9.644], [2.478, 2.625, 1.107], [6.014, 4.161, 3.025], [4.013, 0.59, 7.62], [2.418, 8.955, 0.334], [7.598, 8.27, 1.981], [5.99, 8.366, 5.738]], "Ti": [[7.145, 5.212, 0.066], [9.122, 3.554, 8.297]]}}, "run_times": ["a learned potential's quench at 7 K/ps in LAMMPS, 4 melts to a run, 4 runs (400 to 402 atoms): 3,044 to 3,076 s each on 4 vCPUs (AMD EPYC).", "a learned potential's quench of 6 small cells in LAMMPS (82 atoms): 365 s on 4 vCPUs (AMD EPYC).", "r²SCAN relaxation, 6 runs (77 to 82 atoms): 50 to 161 s each on 16 vCPUs (Intel Xeon).", "r²SCAN single point, 6 runs (77 to 82 atoms): 8 to 12 s each on 16 vCPUs (Intel Xeon).", "HSE06 single point, 6 runs (77 to 82 atoms): 19 to 36 s each on 16 vCPUs (AMD EPYC, Intel Xeon)."]}